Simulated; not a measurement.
{"formula": "LaMgCuP2", "space_group": "P3m1", "property": "Seebeck coefficient against doping and temperature", "of": {"carriers": "electrons"}, "method": {"name": "Boltzmann equation at a constant relaxation time, on r²SCAN's bands with spin–orbit coupling", "program": "The DFT code and BoltzTraP2 26.3.1", "known_error": "In our tests on 18 doped crystals with gaps under 1 eV in r²SCAN, it missed 76 measured coefficients by 24 μV/K in the median, and nine in ten by under 100."}, "notes": ["BoltzTraP2 interpolated the bands from 441 k-points that symmetry leaves distinct, and misses further points near the edges by about 1 meV.", "Each mass is that of one parabolic band with as many electrons and the same conductivity or Seebeck coefficient. Those are of the electrons alone, and count the undoped crystal's own among them.", "The values without an axis are for grains of all orientations side by side.", "While one sign of carrier conducts, the coefficient depends on how the relaxation time changes with energy, and not on its length. The second set of values has scattering in proportion to the density of states, which in doped crystals missed measurements by more, nearly always falling short, and sometimes had the wrong sign.", "Doping only moves the Fermi level in the static crystal's bands, which is crude at 10²¹ per cm³. Phonon drag and polarons are left out, and whether the crystal can be so doped or so heated isn't calculated."], "caution": "Some of these results are doubtful; see the notes after them.", "structure": {"cell": {"a": 4.147, "c": 6.924}, "sites": [["La", "1a", 0, 0, 0], ["Mg", "1b", "1/3", "2/3", 0.4027], ["Cu", "1c", "2/3", "1/3", 0.6588], ["P", "1b", "1/3", "2/3", 0.7597], ["P", "1c", "2/3", "1/3", 0.2787]], "relaxed_in": "r²SCAN", "starting_structure": "a guess, made by putting other elements into another crystal's structure, and relaxing or resizing it with learned potentials"}, "values": {"net_doping_per_cm3": [1e+18, 1e+19, 1e+20, 1e+21], "seebeck_coefficient_microvolt_per_K": {"300 K": [-551, -354, -170, -63], "600 K": [-632, -456, -265, -114], "900 K": [-125, -454, -324, -152]}, "seebeck_coefficient_with_scattering_by_density_of_states_microvolt_per_K": {"300 K": [-497, -301, -122, -17], "600 K": [-547, -389, -198, -59], "900 K": [62, -344, -254, -98]}, "seebeck_coefficient_by_axis_microvolt_per_K": {"a": {"300 K": [-556, -360, -176, -71], "600 K": [-642, -468, -277, -124], "900 K": [-140, -468, -337, -161]}, "c": {"300 K": [-540, -343, -156, -27], "600 K": [-601, -422, -228, -64], "900 K": [-68, -402, -274, -97]}}, "conductivity_over_relaxation_time_1e18_per_ohm_m_s": {"300 K": [0.047, 0.47, 4.5, 36], "600 K": [0.043, 0.41, 4.0, 35], "900 K": [0.18, 0.41, 3.7, 33]}, "conductivity_over_relaxation_time_by_axis_1e18_per_ohm_m_s": {"a": {"300 K": [0.049, 0.49, 4.8, 44], "600 K": [0.048, 0.46, 4.6, 44], "900 K": [0.22, 0.49, 4.4, 43]}, "c": {"300 K": [0.042, 0.42, 3.9, 20], "600 K": [0.032, 0.31, 3.0, 18], "900 K": [0.12, 0.26, 2.2, 15]}}, "undoped_seebeck_coefficient_microvolt_per_K": {"600 K": -8, "900 K": -15}, "undoped_seebeck_coefficient_with_scattering_by_density_of_states_microvolt_per_K": {"600 K": 233, "900 K": 150}, "undoped_seebeck_coefficient_by_axis_microvolt_per_K": {"a": {"600 K": 4, "900 K": -29}, "c": {"600 K": -49, "900 K": 38}}, "undoped_conductivity_over_relaxation_time_1e18_per_ohm_m_s": {"600 K": 0.0097, "900 K": 0.18}, "undoped_conductivity_over_relaxation_time_by_axis_1e18_per_ohm_m_s": {"a": {"600 K": 0.011, "900 K": 0.21}, "c": {"600 K": 0.0068, "900 K": 0.12}}, "undoped_carriers_of_each_sign_per_cm3": {"600 K": 1.1e+17, "900 K": 2.4e+18}, "fermi_level_above_the_conduction_band_bottom_eV": {"300 K": [-0.1, -0.04, 0.03, 0.19], "600 K": [-0.26, -0.14, -0.02, 0.17], "900 K": [-0.37, -0.27, -0.09, 0.14]}, "conductivity_mass_in_electron_masses": {"300 K": [0.6, 0.6, 0.63, 0.78], "600 K": [0.68, 0.68, 0.7, 0.81], "900 K": [0.75, 0.75, 0.76, 0.84]}, "seebeck_mass_in_electron_masses": {"300 K": [1.6, 1.6, 1.6, 2.1], "600 K": [1.7, 1.7, 1.8, 2.1], "900 K": [1.9, 1.9, 1.9, 2.1]}, "highest_power_factor_over_relaxation_time_1e10_W_per_m_K2_s": {"300 K": 14, "600 K": 45, "900 K": 77}, "doping_at_that_power_factor_per_cm3": {"300 K": 1e+21, "600 K": 1e+21, "900 K": 1e+21}, "seebeck_coefficient_at_that_power_factor_microvolt_per_K": {"300 K": -63, "600 K": -114, "900 K": -152}, "with_a_coefficient_of_at_least_100_microvolt_per_K": {"highest_power_factor_over_relaxation_time_1e10_W_per_m_K2_s": {"300 K": 13}, "doping_at_that_power_factor_per_cm3": {"300 K": 2e+20}, "seebeck_coefficient_at_that_power_factor_microvolt_per_K": {"300 K": -136}}, "gap_of_these_bands_eV": 0.71}, "ground_state": {"method": "r²SCAN", "program": "dft", "energy_above_hull_meV_per_atom": 0, "magnetic_order": "none"}, "notes_on_the_results": {"notes": ["The undoped crystal's own electrons and holes change the coefficient by 10 μV/K or more up to 10¹⁸ per cm³ at 600 K and up to 10¹⁹ at 900 K, and the second set's often at heavier doping and lower temperature too. Those values hang on the gap, and on giving electrons and holes the same relaxation time. r²SCAN usually makes a gap too narrow. HSE06 gives these bands a gap of 1.03 eV.", "The bands have a gap of 0.71 eV, against a gap of 0.72 eV without spin–orbit coupling. r²SCAN puts empty f bands too low and filled ones too high, so these results would be unreliable if the narrow f bands of La lay near a band edge, which this calculation doesn't tell.", "Within 0.3 eV of their bottom, the conduction bands have minima at L (3 valleys). Valleys with a barrier of under 15 meV between them count as one.", "The undoped values hang on the gap, and the coefficient above all on the assumption that electrons and holes have the same relaxation time. At 600 and 900 K the two sets disagree even in its sign, so the bands alone don't settle it. At 300 K the gap is too wide for the sums to give them.", "The highest power factor is sought among the dopings of 10¹⁷ to 10²¹ per cm³ that give the coefficient the carriers' own sign, and leave the Fermi level within 0.5 eV of the gap. At 300, 600 and 900 K it is still rising at one of those limits. At 300 K its coefficient is under 100 μV/K in size, so the carriers' own conduction of heat would leave a poor thermoelectric.", "The remaining notes are on the crystal's structure and ground state.", "At its size, the gap in r²SCAN is typically 20 to 40% too narrow, by our tests, and can be under half the real one."]}, "run_times": {"this_property": ["r²SCAN+SOC single point with band energies, 3 runs (5 atoms, 240 k-points): from 8 s (bands at 54 k-points) to 24 s (bands at 193 k-points) on 16 vCPUs, summing to 45 s.", "BoltzTraP2, band interpolation and Boltzmann transport (5 atoms, 10 bands, 441 irreducible k-points): 10 s on 4 vCPUs (AMD EPYC).", "BoltzTraP2, band interpolation and search for valleys (5 atoms, 10 bands, 441 irreducible k-points): 7 s on 4 vCPUs (AMD EPYC).", "Together these used 13 vCPU-minutes."]}}